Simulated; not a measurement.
{"title": "Diffusion of Au through NbSi₂, as an interstitial", "series": ["Au in silicides, between the sites", "Guests in NbSi₂, between the sites"], "method": "Plane-wave PAW DFT in our DFT code, in a neutral periodic cell of the ideal crystal, of fixed size, at 0 K, with no zero-point energy or spin–orbit coupling. The learned potential PET-OMat-S 1.0 proposed starting structures, and gives none of the values. r²SCAN relaxed them with quicker settings: a 2×2×2 k-mesh, a smearing of 0.2 eV, coarser grids, larger cores for a host's late metals, and plane waves that fade out around 390 eV. r²SCAN's energies are single points at those structures, on a 5×5×5 mesh (interpolated from a coarser one) with that cutoff at 450 eV and a search for lower electronic and magnetic states, and are extrapolated from a smearing of 0.1 eV to none. PBEsol, RPBE and optB86b-vdW gave single points on the coarse mesh, with spin only where r²SCAN has moments and with those structures stretched to each one's own lattice, and take r²SCAN's correction for the mesh.", "search": "The potential found 20 forms and tried 101 paths between them. r²SCAN then made 22 relaxations, screened the saddles that could matter by single points, and made 26 climbing-image elastic bands, from bent starts. No saddle's vibrations were calculated. The search lets the guest push out a host atom that stays near, but adds no other defect to the ideal crystal. This is diffusion through the perfect lattice, while in a real film grain boundaries are often much faster.", "definitions": "The migration barrier is the highest saddle of the lowest path found on which the guest can travel without end, over the defect's lowest form. The highest saddle over the guest's own element is the solution energy plus the barrier. The guest comes from face-centred cubic Au. A relaxation volume is by how much the defect would swell the crystal at a fixed shape (which the bulk modulus also assumes), and directions are on the conventional cell's three axes.", "known_errors": "Interstitials' barriers in compounds haven't been checked against measurements. In tests, a final mesh 1.6 times as dense moved 9 barriers by 0.01 eV on average (0.4% of their size, and 0.03 eV at most), and 21 vacancies' formation energies by 0.03 eV on average (1.4% of their size, and 0.13 eV at most). Cells of twice the size moved 14 barriers by 0.09 eV on average (3.0% of their size, and 0.39 eV at most), and 12 vacancies' formation energies by 0.07 eV on average (2.3% of their size, and 0.29 eV at most). VASP in our DFT code's place moved 7 barriers by 0.01 eV on average (0.3% of their size, and 0.02 eV at most), and 4 vacancies' formation energies by 0.01 eV on average (0.3% of their size, and 0.02 eV at most). The search can miss a lower path or form. Of 53 routes that a test searched again, twice as hard and with other potentials, 4 ended with a saddle or a resting form over 0.1 eV lower, and 2 with one that much higher, by up to 23% of the barrier. ", "host": {"name": "NbSi₂", "structure": "CrSi₂ type", "space_group": "P6_222 (180)", "r²SCAN lattice constants, Å": [4.795, 4.795, 6.582], "r²SCAN bulk modulus, GPa": 185, "supercell": "162 sites, at least 13.16 Å from their images", "formation energy, eV per atom": {"r²SCAN": -0.54, "PBEsol": -0.66, "RPBE": -0.53, "optB86b-vdW": -0.53}, "r²SCAN mean Bader charges, e": {"Nb": 0.9, "Si": -0.45}, "r²SCAN chemical potentials, in eV from the pure elements'": {"Nb-rich": {"Nb": 0.0, "Si": -0.8}, "Si-rich": {"Nb": -1.61, "Si": 0.0}}}, "values": {"migration barrier, eV": {"r²SCAN": 1.17, "PBEsol": 1.04, "RPBE": 0.99, "optB86b-vdW": 1.05}, "solution energy, eV": {"r²SCAN": 4.02, "PBEsol": 4.07, "RPBE": 4.01, "optB86b-vdW": 3.95}, "highest saddle over the guest's own element, eV": {"r²SCAN": 5.19, "PBEsol": 5.11, "RPBE": 5.0, "optB86b-vdW": 4.99}, "directions": "That barrier is for travel in all three dimensions.", "agreement": "r²SCAN, PBEsol, RPBE and optB86b-vdW put the migration barrier from 0.99 to 1.17 eV, a spread of 15% of r²SCAN's value."}, "rates": {"about": "Each is log₁₀ of a rate in s⁻¹, as ν exp(−E/kT) with that functional's energy. ν is 2.3 THz, the frequency in a sine-shaped well of the limiting hop's r²SCAN height, length and mass. That leaves out the entropy and the number of equivalent hops, which can add two or more decades, and an error of 0.1 eV is 0.75 decades at 400 °C.", "one interstitial's passages over the highest saddle": {"100 °C": {"r²SCAN": -3.5, "PBEsol": -1.8, "RPBE": -1.1, "optB86b-vdW": -1.8}, "400 °C": {"r²SCAN": 3.6, "PBEsol": 4.5, "RPBE": 4.9, "optB86b-vdW": 4.5}, "800 °C": {"r²SCAN": 6.9, "PBEsol": 7.4, "RPBE": 7.7, "optB86b-vdW": 7.4}}}, "the lowest form, in r²SCAN": {"form": "The guest lies off the sites, 1.71 Å from the nearest.", "guest's nearest atoms' distances, Å": {"Si": [2.27, 2.27, 2.27, 2.27], "Nb": [2.75, 2.75, 2.75, 2.75]}, "guest's Bader charge, e": -2.46, "guest's Bader volume, Å³": 21.9, "guest's moment, μB": 0.0, "relaxation volume, Å³": 27.4, "atoms around the guest (x y z from it, Å)": "Si 1.36 -1.16 -1.40; Si -1.36 1.16 -1.40; Si -1.36 -1.16 1.40; Si 1.36 1.16 1.40; Nb 1.20 -2.19 1.15; Nb -1.20 2.19 1.15; Nb 1.21 2.19 -1.15; Nb -1.21 -2.19 -1.15"}, "the highest saddle, in r²SCAN": {"on a hop in which": "an atom of Si moves 1.55 Å and an atom of Si moves 1.55 Å", "guest's nearest atoms' distances, Å": {"Si": [2.55, 2.56, 2.78, 2.81, 3.03, 3.19, 3.24], "Nb": [2.74, 2.74, 2.82, 2.82, 2.92]}, "guest's moment, μB": 0.0, "relaxation volume, Å³": 22.5, "atoms around the guest (x y z from it, Å)": "Si -0.03 1.34 -2.17; Si 1.15 -0.69 2.18; Nb -1.30 0.68 2.31; Nb -0.07 -1.50 -2.30; Si -2.47 1.27 0.02; Si -0.13 -2.81 0.00; Nb 2.38 -1.52 0.00; Nb -0.12 2.82 0.03; Nb -2.52 -1.47 0.01; Si 2.19 2.04 0.46; Si 2.06 -0.16 -2.43; Si 0.97 1.97 2.38; Si -2.49 -0.03 -2.18; Si -1.26 -2.17 2.20"}, "path": {"about": "Energies here are r²SCAN's with the quicker settings, over form A, which is the lowest with the final ones. These hops can be repeated without end, and each round advances the guest by 2.4 Å along [1 0 0] on average.", "forms": {"A": {"energy, eV": 0.0, "form": "The guest lies off the sites, 1.71 Å from the nearest."}, "B": {"energy, eV": 0.51, "form": "The guest lies off the sites, 1.58 Å from the nearest. Empty or shared site: Si (1.6 Å from the guest). An atom of Si lies off the sites, 2.25 Å from the guest."}, "C": {"energy, eV": 0.51, "form": "The guest lies off the sites, 1.68 Å from the nearest."}, "D": {"energy, eV": 0.54, "form": "The guest is on a site of Si, 0.45 Å from its centre. An atom of Si (2.3 Å from the guest) lies off the sites, 2.2 Å from an atom of Si."}, "E": {"energy, eV": 1.06, "form": "The guest is on a site of Si, 0.09 Å from its centre. An atom of Si (3.8 Å from the guest) lies off the sites, 2.22 Å from an atom of Si."}}, "hops": [{"from": "B", "to": "C", "in which": "an atom of Si moves 0.77 Å", "top, eV": 0.52}, {"from": "C", "to": "D", "in which": "an atom of Si moves 1.32 Å and the guest moves 1.3 Å", "top, eV": 0.72}, {"from": "D", "to": "E", "in which": "an atom of Si moves 1.26 Å and an atom of Si moves 1.19 Å", "top, eV": 1.09}, {"from": "E", "to": "E", "in which": "an atom of Si moves 1.55 Å and an atom of Si moves 1.55 Å", "top, eV": 1.2}, {"from": "E", "to": "D", "in which": "an atom of Si moves 1.26 Å and an atom of Si moves 1.19 Å", "top, eV": 1.09}, {"from": "D", "to": "C", "in which": "an atom of Si moves 1.32 Å and the guest moves 1.3 Å", "top, eV": 0.72}, {"from": "C", "to": "B", "in which": "an atom of Si moves 0.77 Å", "top, eV": 0.52}]}, "run_times": ["r²SCAN relaxation of the perfect supercell, in our DFT code (162 atoms): 75 s on 16 vCPUs (AMD EPYC).", "r²SCAN single points at the full cutoff, on the fine mesh with a search for lower electronic states, and on the coarse mesh, in our DFT code, 6 runs (162 to 163 atoms): 35 to 59 s each on one H100.", "single points in PBEsol, RPBE, optB86b-vdW, in our DFT code, 2 runs (162 to 163 atoms): 16 to 30 s each on one H100.", "relaxations of a reference crystal or molecule in each functional, in our DFT code, 8 runs (1 to 9 atoms): 4 to 49 s each on 8 vCPUs (AMD EPYC, AMD EPYC 9755, Intel Xeon).", "a search for forms and paths with the learned potential PET-OMat-S 1.0, which only proposes structures (163 atoms): 907 s on 8 vCPUs (Intel Xeon).", "a stretch of the search for the lowest path, which is many r²SCAN relaxations and elastic bands, in our DFT code (163 atoms): 645 s on one H100."]}